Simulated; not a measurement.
{"property": "segregation of a dopant, solute or vacancy to a planar fault", "host": "InN", "host_structure": "wurtzite", "fault": "I2 stacking fault on (0 0 0 1)", "guest": "interstitial H, at a charge of +1", "series": ["Interstitials at the I2 stacking fault on (0 0 0 1) in wurtzite InN"], "definition": "A segregation energy is that of the cell with the guest at a site, less that with it at the reference, 9.7 Å from the fault's middle. A negative one means that the fault binds the guest. The cell has a uniform background of opposite charge, and no free carriers. The record is for this charge alone, which needn't be the stable one. The fault is polar: in r²SCAN an electron's potential energy steps by −0.19 eV across it, as the height rises towards the cation face. So a positive guest lies 0.190 eV higher anywhere above the fault, until free carriers screen the step. Its energies are shifted to count from the crystal on the other side, with the repeated cell's own field taken out. Every method takes r²SCAN's step, so they agree more than they otherwise would.", "method": "r²SCAN, with plane waves and PAW, in a fixed periodic cell of 192 sites, in which the faults lie 23 Å apart and the guest 12.3 Å from its images. The learned potential PET-MAD, which knows no charge, relaxed 32 starts, in the empty spheres and bonds near the fault and far from it. r²SCAN relaxed every atom from 26 starts, among them the potential's lowest forms, shaken and without symmetry. The plane waves faded out smoothly about a cutoff of 510 eV, with Gaussian smearing of 0.01 eV, and energies are taken to zero width. The k-mesh was 2×2×1, shifted off Γ. The DFT code's search for lower electronic states ran on each final structure, and included magnetic ones. HSE06 and PBEsol repeated the main sites as single points on r²SCAN's structures, at 480 and 480 eV. The structures were scaled by 0.998 for PBEsol, which brings the pure host to that functional's own volume. There is no spin–orbit coupling, and no vibration or temperature. Neighbours are listed out to 2.64 Å, or to 1.22 times the nearest one's distance if that is more.", "known_errors": "No segregation energy has been checked against a measurement. Wider or longer cells moved ten guests' energies by 0.003 eV (3%) on average, and at most by 0.019. A search with about three times the starts, and harder shakes, changed one of 32 cases drawn at random by over 0.01 eV: an interstitial H, by 0.08. None of those guests had a lone pair.", "segregation_energy_on_the_lowest_site_found_in_the_fault's_own_layers_eV": {"r2SCAN": -0.006, "HSE06": -0.018, "PBEsol": 0.004}, "agreement": "A method is within 0.01 of zero, so the sign is unsure. They span 0.022, or 236% of their mean size.", "lowest_site_near_the_fault": {"height_ang": -3.95, "segregation_energy_eV": {"r2SCAN": -0.021, "HSE06": -0.028, "PBEsol": -0.014}}, "sites": [{"height_ang": -0.15, "segregation_energy_eV": {"r2SCAN": 0.19}, "r2SCAN": {"neighbours_ang": "1 N at 1.017, 1 In at 2.073, 1 In at 2.589, 2 In at 2.596", "bader_charge_e": 0.2, "gap_on_a_mesh_that_misses_the_band_edges_eV": 1.03}}, {"height_ang": -0.85, "segregation_energy_eV": {"r2SCAN": 0.098}, "r2SCAN": {"neighbours_ang": "1 N at 1.033, 1 In at 2.235, 2 In at 2.304, 1 N at 2.524", "bader_charge_e": 0.33, "gap_on_a_mesh_that_misses_the_band_edges_eV": 1.05}}, {"height_ang": 0.9, "segregation_energy_eV": {"r2SCAN": 0.071}, "r2SCAN": {"neighbours_ang": "1 N at 1.034, 3 In at 2.285, 3 N at 2.599", "bader_charge_e": 0.33, "gap_on_a_mesh_that_misses_the_band_edges_eV": 1.07}}, {"height_ang": -1.08, "segregation_energy_eV": {"r2SCAN": -0.006, "HSE06": -0.018, "PBEsol": 0.004}, "r2SCAN": {"neighbours_ang": "1 N at 1.017, 1 In at 2.161, 3 In at 2.601", "bader_charge_e": 0.23, "gap_on_a_mesh_that_misses_the_band_edges_eV": 1.11}}, {"height_ang": 1.84, "segregation_energy_eV": {"r2SCAN": 0.227}, "r2SCAN": {"neighbours_ang": "1 N at 1.016, 1 In at 2.078, 3 In at 2.590", "bader_charge_e": 0.21, "gap_on_a_mesh_that_misses_the_band_edges_eV": 1.05}}, {"height_ang": -1.99, "segregation_energy_eV": {"r2SCAN": -0.003}, "r2SCAN": {"neighbours_ang": "1 N at 1.033, 3 In at 2.285, 3 N at 2.601", "bader_charge_e": 0.33, "gap_on_a_mesh_that_misses_the_band_edges_eV": 1.11}}, {"height_ang": 2.05, "segregation_energy_eV": {"r2SCAN": 0.2}, "r2SCAN": {"neighbours_ang": "1 N at 1.033, 1 In at 2.245, 2 In at 2.296, 1 N at 2.548", "bader_charge_e": 0.33, "gap_on_a_mesh_that_misses_the_band_edges_eV": 1.02}}, {"height_ang": 2.65, "segregation_energy_eV": {"r2SCAN": 0.292}, "r2SCAN": {"neighbours_ang": "1 N at 1.017, 1 In at 2.082, 1 In at 2.545, 1 In at 2.618, 1 In at 2.626", "bader_charge_e": 0.21, "gap_on_a_mesh_that_misses_the_band_edges_eV": 1.02}}, {"height_ang": -3.64, "segregation_energy_eV": {"r2SCAN": 0.071}, "r2SCAN": {"neighbours_ang": "1 N at 1.033, 2 In at 2.269, 1 In at 2.286, 2 N at 2.624", "bader_charge_e": 0.31, "gap_on_a_mesh_that_misses_the_band_edges_eV": 1.08}}, {"height_ang": 3.69, "segregation_energy_eV": {"r2SCAN": 0.317}, "r2SCAN": {"neighbours_ang": "1 N at 1.029, 3 In at 2.265, 1 In at 2.435", "bader_charge_e": 0.3, "gap_on_a_mesh_that_misses_the_band_edges_eV": 1.04}}, {"height_ang": -3.95, "segregation_energy_eV": {"r2SCAN": -0.021, "HSE06": -0.028, "PBEsol": -0.014}, "r2SCAN": {"neighbours_ang": "1 N at 1.017, 1 In at 2.150, 3 In at 2.600", "bader_charge_e": 0.23, "gap_on_a_mesh_that_misses_the_band_edges_eV": 1.15}}, {"height_ang": 4.7, "segregation_energy_eV": {"r2SCAN": 0.312}, "r2SCAN": {"neighbours_ang": "1 N at 1.016, 1 In at 2.067, 3 In at 2.589", "bader_charge_e": 0.21, "gap_on_a_mesh_that_misses_the_band_edges_eV": 1.02}}, {"height_ang": -8.85, "segregation_energy_eV": {"r2SCAN": 0.149}, "r2SCAN": {"neighbours_ang": "1 N at 1.016, 1 In at 2.077, 1 In at 2.529, 2 In at 2.628", "bader_charge_e": 0.21, "gap_on_a_mesh_that_misses_the_band_edges_eV": 1.15}}, {"height_ang": -9.36, "segregation_energy_eV": {"r2SCAN": 0.07}, "r2SCAN": {"neighbours_ang": "1 N at 1.032, 2 In at 2.267, 1 In at 2.289, 2 N at 2.623", "bader_charge_e": 0.32, "gap_on_a_mesh_that_misses_the_band_edges_eV": 1.15}}, {"height_ang": 9.41, "segregation_energy_eV": {"r2SCAN": 0.337}, "r2SCAN": {"neighbours_ang": "1 N at 1.028, 3 In at 2.265, 1 In at 2.437", "bader_charge_e": 0.3, "gap_on_a_mesh_that_misses_the_band_edges_eV": 1.06}}, {"height_ang": -9.68, "role": "the reference", "stands_at_eV": 0.0, "r2SCAN": {"neighbours_ang": "1 N at 1.017, 1 In at 2.146, 3 In at 2.600", "bader_charge_e": 0.23, "gap_on_a_mesh_that_misses_the_band_edges_eV": 1.11}}], "clean_fault_r2SCAN": {"energy_mJ_per_m2": 83.4, "expansion_along_the_normal_ang": 0.038, "volume_for_each_site_ang3": 15.62}, "perfect_crystal_r2SCAN": {"space_group": "P6_3mc (186)", "unstrained_cell_to_which_the_indices_refer": {"a_ang": 3.548, "b_ang": 3.548, "c_ang": 5.722, "alpha": 90.0, "beta": 90.0, "gamma": 120.0}, "bulk_modulus_at_fixed_shape_and_sites_GPa": 140, "unstrained_gap_eV": 0.08}, "structures_r2SCAN": {"about": "The atoms are those nearest the guest, in Å from it, with z along the fault's normal.", "cell_ang": [[10.643, -6.145, 0.0], [0.0, 12.289, 0.0], [-1.774, -1.024, 22.926]], "at_a_height_of_-1.08_ang": ["H 0.000 0.000 0.000", "N -0.001 0.000 1.017", "In -0.002 0.000 -2.161", "In 1.840 1.063 1.497", "In -0.002 -2.127 1.497", "In -1.843 1.063 1.496", "N 1.820 -1.052 -2.212", "N -0.001 2.104 -2.212", "N -1.823 -1.052 -2.213", "N 1.773 3.073 0.722", "N 3.547 -0.001 0.722", "N 1.773 -3.073 0.722", "N -1.776 -3.073 0.722", "N -3.550 -0.001 0.722", "N -1.775 3.073 0.722", "In 3.554 0.009 -1.448", "In 1.784 3.074 -1.448", "In 1.768 -3.084 -1.448", "In -1.787 3.074 -1.448", "In -1.771 -3.084 -1.448", "In -3.557 0.009 -1.448"], "at_the_reference": ["H 0.000 0.000 0.000", "N 0.000 0.000 1.017", "In 0.000 0.000 -2.146", "In 1.840 1.063 1.498", "In 0.000 -2.125 1.497", "In -1.841 1.063 1.497", "N 1.820 1.051 -2.194", "N 0.000 -2.102 -2.194", "N -1.821 1.052 -2.194", "N 1.775 3.072 0.733", "N 3.548 0.002 0.733", "N -1.773 -3.073 0.732", "N 1.773 -3.073 0.733", "N -3.548 0.002 0.732", "N -1.775 3.072 0.733", "In 1.773 3.082 -1.431", "In 3.555 -0.005 -1.432", "In -1.782 -3.075 -1.432", "In 1.782 -3.075 -1.432", "In -3.555 -0.005 -1.432", "In -1.773 3.082 -1.431"]}, "run_times": ["r²SCAN relaxation of the perfect crystal, in the DFT code (4 atoms): 14 s on 8 vCPUs (AMD EPYC).", "r²SCAN relaxation of a fault, with single points of it and of the perfect crystal, in the DFT code, 2 runs (16 to 36 atoms): 78 to 188 s each on 16 vCPUs (AMD EPYC).", "a search of a guest's sites and forms on the learned potential PET-MAD (192 atoms): 294 s on 16 vCPUs (AMD EPYC).", "r²SCAN runs of the wide cell without a guest, in the DFT code, 2 runs (192 atoms): 52 to 160 s each on 16 vCPUs (AMD EPYC, Intel Xeon).", "r²SCAN relaxation and single point of a guest at one site, in the DFT code, 26 runs (193 atoms): 360 to 1,066 s each on 16 vCPUs (AMD EPYC, Intel Xeon).", "HSE06 single points on r²SCAN's structures, in the DFT code (193 atoms): 3,415 s on 32 vCPUs (Intel Xeon).", "PBEsol search for the perfect crystal's volume, in the DFT code (4 atoms): 5 s on 8 vCPUs (AMD EPYC).", "PBEsol single points on r²SCAN's structures, in the DFT code, 3 runs (193 atoms): 256 to 406 s each on 16 vCPUs (AMD EPYC, Intel Xeon)."]}